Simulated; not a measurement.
{"title": "Zn (adatom) + Ga (top layer) → Zn (top layer) + Ga (adatom), on GaAs(110)", "sort": "incorporation of an adatom", "process": "epitaxy on GaAs from the vapour, or its doping, pretreatment or contamination", "equation": "Zn (adatom) + Ga (top layer) → Zn (top layer) + Ga (adatom)", "surface": "GaAs(110): unreconstructed, and the face of cleavage rather than the usual one of growth. It is clean.", "series": [{"series": "incorporation of an adatom, as the dopant changes (its sublattice: cation sites; crystal: GaAs; face: (110); cover: none)", "what_changes": "the dopant", "here": "Zn"}, {"series": "incorporation of an adatom, as the crystal changes (dopant: Zn; its sublattice: cation sites; face: (110); cover: none)", "what_changes": "the crystal", "here": "GaAs"}], "method": {"slab": "The slab has 5 atomic layers, and was built at the bulk's r²SCAN+rVV10 lattice constants. Its lowest layer is held, as is the underside's ending of H. The top's reconstruction and cover were chosen, and weren't tested against others. For this record DFT relaxed all but the 24 held atoms of the slab's 73 (Ga₃₀ZnAs₃₀H₁₂), in a periodic cell of 11.98 by 11.30 Å at 90° (1.35 nm²) that is 22.5 Å high.", "dft": "Plane-wave PAW DFT in our DFT code, with a cutoff of 510 eV (around which the plane waves fade out), a 2×2 mesh of k-points shifted from Γ by 0.5 and 0.5 of a step, Gaussian smearing of 0.02 eV and a dipole correction. Structures were converged on r²SCAN+rVV10's own forces, to 0.03 eV/Å unless a doubt says otherwise, by our optimiser, in which a learned potential only chooses the next point. Each energy is then a single point with a search for lower electronic states, magnetic ones included. The values in HSE06-D3(BJ), rev-vdW-DF2, RPBE and ωB97M-V are such single points on r²SCAN+rVV10's structures, and not those methods' own minima or saddles. RPBE has no dispersion term, so can put a state that dispersion binds, as it does a large adsorbed molecule, far too high.", "search": "Where a state's sites or forms were searched, that was done with the potential PET-MAD (PET-MAD-S 1.6, learned from r²SCAN without spin), with D3(BJ) added. DFT relaxed the lowest few, and its lowest is given, passing over any that were seen to have split or swapped atoms. A lower form may exist."}, "known_errors": ["This sort of energy hasn't been checked against measurements.", "On our structures, mostly of non-metals, VASP's single points repeated 133 of r²SCAN+rVV10's barriers to 0.008 eV on average (1% of their mean size), and 159 reaction energies to 0.012 eV (1%). A finer k-mesh moved such values by under 0.01 eV on average (under 1%), and by 0.17 eV at most.", "Energies are electronic ones, extrapolated to no smearing, with no zero-point, thermal or entropy terms and no spin–orbit coupling. They hold for this slab and coverage, and the slab's size wasn't varied for this case."], "values": [{"quantity": "incorporation energy", "definition": "The change in energy as an adatom of Zn and one Ga atom of the top layer swap roles, which is negative where that is favoured. Each adatom is in the lowest place that was found near the site, other than those in which it enters the lattice, which can be lower. No path between the two was calculated.", "eV": {"r²SCAN+rVV10": -0.24, "HSE06-D3(BJ)": -0.24, "rev-vdW-DF2": -0.2, "RPBE": -0.19, "ωB97M-V": -0.23}, "agreement": "The slab's 4 methods with dispersion agree on the sign, and span 0.04 eV, or 17% of r²SCAN+rVV10's value. RPBE, without dispersion, has the same sign as r²SCAN+rVV10."}], "states": {"about": "All of these are r²SCAN+rVV10's, unless a key names another method. An atom's number is its place in the cell, and a bonded neighbour is any atom within about 1.3 times the sum of the covalent radii, which at a saddle can be a mere contact. A slab's gap and edges are those of the whole thin slab at its k-points, surface states and underside included, so they aren't the material's own. Those points omit Γ, so they can overstate even the slab's gap, and serve only to compare states. The dipole is the whole cell's, and is positive where its positive end is on top.", "each": [{"state": "Zn as an adatom", "formula": "Ga₃₀ZnAs₃₀H₁₂", "forms_relaxed_by_dft": 2, "bonded_neighbours_Å": {"Zn73": "Ga6 2.45, As9 2.59", "Ga5": "As3 2.40, As2 2.41, As17 2.43"}, "bader_charges_e": {"Zn73": 0.25, "Ga5": 0.67}, "gap_eV": {"r²SCAN+rVV10": 1.65, "HSE06-D3(BJ)": 1.98}, "band_edges_from_the_vacuum_eV": {"r²SCAN+rVV10": {"highest_filled": -5.24, "lowest_empty": -3.6}, "HSE06-D3(BJ)": {"highest_filled": -5.35, "lowest_empty": -3.36}}, "dipole_e_Å": 0.0, "positions_Å": "As2 3.98 1.15 15.49; As3 7.99 1.17 15.52; Ga5 5.99 2.32 14.85; Ga6 9.95 2.66 15.23; As9 8.06 6.85 15.38; As17 6.00 4.16 13.27; Zn73 9.37 4.80 16.27"}, {"state": "Zn in the top layer, and the Ga atom that it displaced as an adatom nearby", "formula": "Ga₃₀ZnAs₃₀H₁₂", "forms_relaxed_by_dft": 5, "bonded_neighbours_Å": {"Ga73": "As2 2.62, As1 2.80, As22 3.04, Ga10 2.63", "Zn5": "As3 2.39, As17 2.41, As2 2.55"}, "bader_charges_e": {"Ga73": 0.44, "Zn5": 0.56}, "gap_eV": {"r²SCAN+rVV10": 1.58, "HSE06-D3(BJ)": 1.95}, "band_edges_from_the_vacuum_eV": {"r²SCAN+rVV10": {"highest_filled": -5.27, "lowest_empty": -3.68}, "HSE06-D3(BJ)": {"highest_filled": -5.41, "lowest_empty": -3.46}}, "dipole_e_Å": 0.02, "positions_Å": "As1 0.09 1.16 15.39; As2 3.89 1.16 15.40; As3 8.01 0.98 15.59; Zn5 6.12 2.28 14.92; Ga10 1.99 -3.09 15.05; As17 5.95 4.11 13.36; As22 2.00 -1.53 13.14; Ga73 2.12 -0.66 16.05"}]}, "run_times": ["relaxations with the learned potential PET-MAD and D3(BJ), 2 runs (73 atoms): 68 to 93 s each on 8 vCPUs (AMD EPYC, Intel Xeon).", "r²SCAN+rVV10 relaxation in our DFT code, with the learned potential PET-MAD choosing the steps, 7 runs (73 atoms): 75 to 200 s each on 16 vCPUs (AMD EPYC, Intel Xeon).", "r²SCAN+rVV10 single point in our DFT code, with a search for lower electronic states, 7 runs (73 atoms): 107 to 261 s each on 16 vCPUs (AMD EPYC, Intel Xeon).", "rev-vdW-DF2 single point in our DFT code, with a search for lower electronic states, 2 runs (73 atoms): 179 to 258 s each on 16 vCPUs (Intel Xeon).", "RPBE single point in our DFT code, with a search for lower electronic states, 2 runs (73 atoms): 58 to 69 s each on 16 vCPUs (AMD EPYC).", "HSE06-D3(BJ) single point in our DFT code, with a search for lower electronic states (73 atoms): 1,076 s on 16 vCPUs (Intel Xeon).", "ωB97M-V single point in our DFT code, with a search for lower electronic states (73 atoms): 2,076 s on 16 vCPUs (AMD EPYC).", "HSE06-D3(BJ) single point in our DFT code, with a search for lower electronic states (73 atoms): 23 s on one H100.", "ωB97M-V single point in our DFT code, with a search for lower electronic states (73 atoms): 55 s on one H100."]}